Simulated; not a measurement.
{"series": "Adsorption of single atoms on bare β-Si₃N₄(10-10)", "what_changes": "the element", "about": "These values are gathered from the members' own records, and the series may have further members that aren't given here. A pair of members is compared in the methods that have both. The methods disagree on it if two put it in opposite orders, each by more than any stated margin, and it's otherwise too close to tell if one is within that margin. Signs are counted likewise. A percentage is null where the mean size is within the margin. Agreement between methods doesn't show that they're right.", "quantities": [{"quantity": "adsorption energy, in eV", "methods_and_checks": ["Plane-wave PAW DFT, with one adsorbate in a periodic slab's cell. A learned potential proposed the poses, r²SCAN+rVV10 relaxed the best, and the other functionals took its lowest structure, which they relaxed again on metals and left as it was elsewhere, so another form may be lower in them. Each value is for the lowest structure found in which the adsorbate stays whole, counted from the clean slab and the free adsorbate, and is negative for binding. A member that reacted in every start, or in effect in its lowest structure, is missing. Reactions weren't searched for and no barrier was calculated, so a member with no remark on a lower product may be only metastable too. Members can also differ in their cell, as each one's coverage shows, and unlike surfaces in their slab's thickness and in how fully they're ended."], "members": [{"member": "H", "note": "0.8 per nm²; H bonded to the surface's Si at 1.47 Å; its class is unchecked against measurements", "r²SCAN+rVV10": -3.87, "rev-vdW-DF2": -3.92, "RPBE-D3": -3.78, "HSE06-D3": -3.43, "ωB97M-V": -3.25}, {"member": "N", "note": "0.8 per nm²; N bonded to the surface's Si at 1.75 Å, with 2 Si–N bonds of the slab opened; its class is unchecked against measurements", "r²SCAN+rVV10": -4.2, "rev-vdW-DF2": -4.41, "RPBE-D3": -4.3, "HSE06-D3": -3.69, "ωB97M-V": -3.26}, {"member": "O", "note": "0.8 per nm²; O bonded to the surface's Si at 1.71 Å, with 2 Si–N bonds of the slab opened; its class is unchecked against measurements", "r²SCAN+rVV10": -6.7, "rev-vdW-DF2": -6.93, "RPBE-D3": -6.6, "HSE06-D3": -5.97, "ωB97M-V": -5.78}, {"member": "Cl", "note": "0.8 per nm²; Cl bonded to the surface's Si at 2.04 Å; its class is unchecked against measurements", "r²SCAN+rVV10": -4.79, "rev-vdW-DF2": -4.7, "RPBE-D3": -4.61, "HSE06-D3": -4.4, "ωB97M-V": -4.06}], "agreement": {"margin": 0.05, "all methods": {"on_each_member's_sign": {"agree": 4, "disagree": 0}, "on_each_pair's_order": {"agree": 5, "disagree": 0, "too_close_to_tell": 1}}, "rev-vdW-DF2 against r²SCAN+rVV10": {"on_each_member's_sign": {"agree": 4, "disagree": 0}, "on_each_pair's_order": {"agree": 6, "disagree": 0}, "mean_difference": -0.1, "mean_absolute_difference_as_percent_of_the_mean_size": 3.0, "mean_absolute_difference_in_changes_between_members_as_percent_of_their_mean_size": 12.3}, "RPBE-D3 against r²SCAN+rVV10": {"on_each_member's_sign": {"agree": 4, "disagree": 0}, "on_each_pair's_order": {"agree": 6, "disagree": 0}, "mean_difference": 0.0675, "mean_absolute_difference_as_percent_of_the_mean_size": 2.4, "mean_absolute_difference_in_changes_between_members_as_percent_of_their_mean_size": 9.4}, "HSE06-D3 against r²SCAN+rVV10": {"on_each_member's_sign": {"agree": 4, "disagree": 0}, "on_each_pair's_order": {"agree": 6, "disagree": 0}, "mean_difference": 0.518, "mean_absolute_difference_as_percent_of_the_mean_size": 10.6, "mean_absolute_difference_in_changes_between_members_as_percent_of_their_mean_size": 12.0}, "ωB97M-V against r²SCAN+rVV10": {"on_each_member's_sign": {"agree": 4, "disagree": 0}, "on_each_pair's_order": {"agree": 5, "disagree": 0, "too_close_to_tell": 1}, "mean_difference": 0.803, "mean_absolute_difference_as_percent_of_the_mean_size": 16.4, "mean_absolute_difference_in_changes_between_members_as_percent_of_their_mean_size": 12.7}}}]}